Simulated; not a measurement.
{"series": "Guests in TiAl₃, on the Ti site", "what_changes": "the guest", "about": "These values are gathered from the members' own records, and the series may have further members that aren't given here. A pair of members is compared in the methods that have both. The methods disagree on it if two put it in opposite orders, each by more than any stated margin, and it's otherwise too close to tell if one is within that margin. Signs are counted likewise. A percentage is null where the mean size is within the margin. Agreement between methods doesn't show that they're right.", "quantities": [{"quantity": "the solution energy from the guest's element, with the replaced atom going to its own pure element, in eV", "methods_and_checks": ["Calculated in the DFT code at 0 K, at r²SCAN's structures, which began from a learned potential's search. The other methods are single points. These solution energies haven't been checked against measurements."], "members": [{"member": "Li", "r²SCAN": 1.7, "PBEsol": 1.55, "RPBE": 1.47, "optB86b-vdW": 1.49}, {"member": "Be", "r²SCAN": 3.14, "PBEsol": 2.97, "RPBE": 2.88, "optB86b-vdW": 2.94}, {"member": "Na", "r²SCAN": 3.02, "PBEsol": 2.89, "RPBE": 2.85, "optB86b-vdW": 2.75}, {"member": "Mg", "r²SCAN": 2.17, "PBEsol": 2.06, "RPBE": 1.98, "optB86b-vdW": 2.01}, {"member": "Si", "r²SCAN": 3.24, "PBEsol": 2.7, "RPBE": 2.76, "optB86b-vdW": 2.81}, {"member": "K", "r²SCAN": 5.54, "PBEsol": 5.02, "RPBE": 5.2, "optB86b-vdW": 4.83}, {"member": "Sc", "r²SCAN": 0.37, "PBEsol": 0.27, "RPBE": 0.31, "optB86b-vdW": 0.23}, {"member": "V", "r²SCAN": 0.48, "PBEsol": 0.54, "RPBE": 0.47, "optB86b-vdW": 0.53}, {"member": "Cr", "r²SCAN": 1.31, "PBEsol": 1.22, "RPBE": 1.14, "optB86b-vdW": 1.19}, {"member": "Mn", "r²SCAN": 1.06, "PBEsol": 1.18, "RPBE": 0.98, "optB86b-vdW": 1.11}, {"member": "Fe", "r²SCAN": 1.49, "PBEsol": 1.27, "RPBE": 1.18, "optB86b-vdW": 1.25}, {"member": "Co", "r²SCAN": 1.53, "PBEsol": 1.36, "RPBE": 1.25, "optB86b-vdW": 1.32}, {"member": "Ni", "r²SCAN": 1.41, "PBEsol": 1.26, "RPBE": 1.13, "optB86b-vdW": 1.22}, {"member": "Cu", "r²SCAN": 2.15, "PBEsol": 2.0, "RPBE": 1.86, "optB86b-vdW": 1.97}, {"member": "Zn", "r²SCAN": 2.53, "PBEsol": 2.33, "RPBE": 2.25, "optB86b-vdW": 2.32}, {"member": "Ga", "r²SCAN": 2.68, "PBEsol": 2.34, "RPBE": 2.31, "optB86b-vdW": 2.36}, {"member": "Ge", "r²SCAN": 3.11, "PBEsol": 2.57, "RPBE": 2.6, "optB86b-vdW": 2.61}, {"member": "Y", "r²SCAN": 1.23, "PBEsol": 0.98, "RPBE": 1.01, "optB86b-vdW": 0.94}, {"member": "Zr", "r²SCAN": -0.07, "PBEsol": -0.12, "RPBE": -0.12, "optB86b-vdW": -0.12}, {"member": "Nb", "r²SCAN": -0.18, "PBEsol": -0.09, "RPBE": -0.13, "optB86b-vdW": -0.08}, {"member": "Mo", "r²SCAN": 0.12, "PBEsol": 0.2, "RPBE": 0.17, "optB86b-vdW": 0.2}, {"member": "Ru", "r²SCAN": 0.05, "PBEsol": 0.17, "RPBE": 0.08, "optB86b-vdW": 0.14}, {"member": "Rh", "r²SCAN": -0.11, "PBEsol": -0.08, "RPBE": -0.17, "optB86b-vdW": -0.09}, {"member": "Pd", "r²SCAN": 0.46, "PBEsol": 0.31, "RPBE": 0.28, "optB86b-vdW": 0.34}, {"member": "Ag", "r²SCAN": 2.27, "PBEsol": 1.96, "RPBE": 1.98, "optB86b-vdW": 2.0}, {"member": "Cd", "r²SCAN": 2.94, "PBEsol": 2.65, "RPBE": 2.71, "optB86b-vdW": 2.69}, {"member": "In", "r²SCAN": 3.21, "PBEsol": 2.94, "RPBE": 3.01, "optB86b-vdW": 3.0}, {"member": "Sn", "r²SCAN": 3.43, "PBEsol": 3.04, "RPBE": 3.03, "optB86b-vdW": 3.09}, {"member": "Sb", "r²SCAN": 3.86, "PBEsol": 3.32, "RPBE": 3.35, "optB86b-vdW": 3.4}, {"member": "La", "r²SCAN": 2.89, "PBEsol": 2.47, "RPBE": 2.39, "optB86b-vdW": 2.44}, {"member": "Hf", "r²SCAN": 0.14, "PBEsol": 0.12, "RPBE": 0.14, "optB86b-vdW": 0.13}, {"member": "Ta", "r²SCAN": 0.18, "PBEsol": 0.25, "RPBE": 0.22, "optB86b-vdW": 0.26}, {"member": "W", "r²SCAN": 0.7, "PBEsol": 0.73, "RPBE": 0.73, "optB86b-vdW": 0.73}, {"member": "Re", "r²SCAN": 0.46, "PBEsol": 0.6, "RPBE": 0.58, "optB86b-vdW": 0.58}, {"member": "Os", "r²SCAN": 0.52, "PBEsol": 0.67, "RPBE": 0.59, "optB86b-vdW": 0.6}, {"member": "Ir", "r²SCAN": 0.13, "PBEsol": 0.22, "RPBE": 0.13, "optB86b-vdW": 0.17}, {"member": "Pt", "r²SCAN": 0.2, "PBEsol": 0.15, "RPBE": 0.09, "optB86b-vdW": 0.15}, {"member": "Au", "r²SCAN": 1.77, "PBEsol": 1.47, "RPBE": 1.49, "optB86b-vdW": 1.52}, {"member": "Bi", "r²SCAN": 4.44, "PBEsol": 3.83, "RPBE": 3.87, "optB86b-vdW": 3.87}], "agreement": {"margin": 0.05, "PBEsol against r²SCAN": {"on_each_member's_sign": {"agree": 38, "disagree": 0, "too_close_to_tell": 1}, "on_each_pair's_order": {"agree": 696, "disagree": 8, "too_close_to_tell": 37}, "mean_difference": -0.16, "mean_absolute_difference_as_percent_of_the_mean_size": 12.4, "mean_absolute_difference_in_changes_between_members_as_percent_of_their_mean_size": 15.0}, "RPBE against r²SCAN": {"on_each_member's_sign": {"agree": 38, "disagree": 0, "too_close_to_tell": 1}, "on_each_pair's_order": {"agree": 702, "disagree": 5, "too_close_to_tell": 34}, "mean_difference": -0.193, "mean_absolute_difference_as_percent_of_the_mean_size": 12.5, "mean_absolute_difference_in_changes_between_members_as_percent_of_their_mean_size": 13.0}, "optB86b-vdW against r²SCAN": {"on_each_member's_sign": {"agree": 38, "disagree": 0, "too_close_to_tell": 1}, "on_each_pair's_order": {"agree": 704, "disagree": 4, "too_close_to_tell": 33}, "mean_difference": -0.171, "mean_absolute_difference_as_percent_of_the_mean_size": 12.3, "mean_absolute_difference_in_changes_between_members_as_percent_of_their_mean_size": 14.1}}}]}